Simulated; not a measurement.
{"formula": "Fr2TlBr3", "space_group": "C2/m", "property": "Bader charges", "method": {"name": "r²SCAN+rVV10, with Bader's analysis of the density", "program": "our DFT code", "known_error": "In our tests on over 100 crystals, our DFT code's and VASP's mean charges of an element differed by 0.01 e in the median, and by about 0.3 e at most, in perchlorates, where our DFT code's match a calculation with all the electrons."}, "notes": ["A Bader charge is not an oxidation state: in a salt it's usually smaller, and in an alloy it also counts how the atoms share the space.", "Our own script averages the atoms' charges, and gives any maximum of the density on a bond between two like atoms of a non-metal or metalloid to those atoms.", "The values leave out spin–orbit coupling.", "The remaining notes are on the crystal's structure and ground state.", "Nearly all the compounds of Fr from which the hull is built are copies of like elements' compounds, so a missing competing phase is likelier than usual.", "Without spin–orbit coupling, the gap in r²SCAN+rVV10 of a halide of Tl or Pb is typically about 10% too narrow.", "With spin–orbit coupling a gap in r²SCAN+rVV10 is usually too narrow, so it needn't be nearer the real one than the gap without."], "structure": {"cell": {"a": 8.693, "b": 15.005, "c": 8.711, "beta": 109.41}, "sites": [["Fr", "2a", 0, 0, 0], ["Fr", "2d", 0, 0.5, 0.5], ["Fr", "4g", 0, 0.3412, 0], ["Tl", "4h", 0, 0.1688, 0.5], ["Br", "4i", 0.2189, 0, 0.7209], ["Br", "8j", 0.2453, 0.1766, 0.2675]], "relaxed_in": "r²SCAN+rVV10", "starting_structure": "a guess, made by putting other elements into another crystal's structure, with its cell estimated from like compounds, by learned potentials and a fit to DFT's volumes"}, "values": {"mean_charges_e": {"Fr": 0.84, "Tl": 0.68, "Br": -0.79}, "mean_basin_volumes_Å3": {"Fr": 45.3, "Tl": 35.2, "Br": 45.2}}, "ground_state": {"method": "r²SCAN+rVV10", "program": "our DFT code", "energy_above_hull_meV_per_atom": 61, "magnetic_order": "none"}, "notes_on_the_results": {"notes": ["The basins leave out 2% of the cell, where the density is under 0.001 electrons per bohr³."]}, "run_times": {"this_property": ["Our DFT code, r²SCAN+rVV10 single point with Bader charges (12 atoms, 84 k-points): 11 s on 16 vCPUs (AMD EPYC)."]}}